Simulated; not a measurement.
{"series": "Wet etching by HF₂⁻ with NH₄⁺, with 3 further water molecules: Si–SiH₃, with OH or F on the centre", "what_changes": "the number of F groups on the centre", "about": "These values are gathered from the members' own records, and the series may have further members that aren't given here. A pair of members is compared in the methods that have both. The methods disagree on it if two put it in opposite orders, each by more than any stated margin, and it's otherwise too close to tell if one is within that margin. Signs are counted likewise. A percentage is null where the mean size is within the margin. Agreement between methods doesn't show that they're right.", "quantities": [{"quantity": "the free-energy barrier at 25 °C, in kJ/mol, as the largest rise from the separate reactants, their complex or an intermediate", "methods_and_checks": ["Each cluster is a free molecule, whose name gives the bond that breaks after a dash, or as atoms 1 and 2 of its SMILES, and one step's rate isn't a film's etch rate. The functionals' values are def2-TZVPD single points by PySCF 2.15.1, in SMD water unless another continuum is named, on B3LYP-D4's structures, which a learned potential proposed, and with B3LYP-D4's vibrations. Any CCSD(T) is Psi4 1.11's DLPNO, with MP2's correction to the basis limit and ωB97M-V's solvation. The separate reactants are the cluster alone, and the etchant with its waters, each at 1 mol/L but for water, which is pure. Every method's barrier is along the path whose top is the lowest found by ωB97M-V, though it may start from a minimum beside that path, and every method's highest free energy is on that same path, which needn't be the lowest by the other methods. These calculations missed their check against measurements. ωB97M-V's barriers are 13 kJ/mol (17%) off on average for molecules in water, and order 49 of 53 clearly different pairs rightly, but its differences are about as far off as the measured ones are large. Against films' etch rates it's 27 kJ/mol (30%) off for Si, Ge and their compounds, and 44 (54%) too low for metals' oxides. It orders only 24 of 35 clear pairs of films rightly, and wrongly makes nitride faster than silica in dilute HF, and Ge slower than Si in H₂O₂.", "The etchant's parts start together, and the cost of bringing them together from a dilute bath is left out."], "members": [{"member": "Si(OH)₃–SiH₃", "note": "Associative. Its zero leaves out the coming together of HF₂⁻ and NH₄⁺ from a dilute bath, whose free energy is +11 kJ/mol by ωB97M-V at 1 mol/L, from three waters round each.", "ωB97M-V": 73.9, "PBE0-D3(BJ)": 81.7, "r²SCAN-D4": 71.6, "LC-ωPBE-D3(BJ)": 99.4, "ωB97M-V in C-PCM": 83.0}, {"member": "SiF₃–SiH₃", "note": "Associative. Its zero leaves out the coming together of HF₂⁻ and NH₄⁺ from a dilute bath, whose free energy is +11 kJ/mol by ωB97M-V at 1 mol/L, from three waters round each.", "ωB97M-V": 58.0, "PBE0-D3(BJ)": 66.2, "r²SCAN-D4": 52.8, "LC-ωPBE-D3(BJ)": 75.2, "CCSD(T)": 66.5, "ωB97M-V in C-PCM": 67.7}], "agreement": {"margin": 4.0, "all methods": {"on_each_member's_sign": {"agree": 2, "disagree": 0}, "on_each_pair's_order": {"agree": 1, "disagree": 0}}, "PBE0-D3(BJ) against ωB97M-V": {"on_each_member's_sign": {"agree": 2, "disagree": 0}, "on_each_pair's_order": {"agree": 1, "disagree": 0}, "mean_difference": 8.0, "mean_absolute_difference_as_percent_of_the_mean_size": 12.1, "mean_absolute_difference_in_changes_between_members_as_percent_of_their_mean_size": 2.5}, "r²SCAN-D4 against ωB97M-V": {"on_each_member's_sign": {"agree": 2, "disagree": 0}, "on_each_pair's_order": {"agree": 1, "disagree": 0}, "mean_difference": -3.75, "mean_absolute_difference_as_percent_of_the_mean_size": 5.7, "mean_absolute_difference_in_changes_between_members_as_percent_of_their_mean_size": 18.2}, "LC-ωPBE-D3(BJ) against ωB97M-V": {"on_each_member's_sign": {"agree": 2, "disagree": 0}, "on_each_pair's_order": {"agree": 1, "disagree": 0}, "mean_difference": 21.4, "mean_absolute_difference_as_percent_of_the_mean_size": 32.4, "mean_absolute_difference_in_changes_between_members_as_percent_of_their_mean_size": 52.2}, "ωB97M-V in C-PCM against ωB97M-V": {"on_each_member's_sign": {"agree": 2, "disagree": 0}, "on_each_pair's_order": {"agree": 1, "disagree": 0}, "mean_difference": 9.4, "mean_absolute_difference_as_percent_of_the_mean_size": 14.3, "mean_absolute_difference_in_changes_between_members_as_percent_of_their_mean_size": 3.8}}}, {"quantity": "the path's highest free energy above the separate reactants at 25 °C, in kJ/mol", "methods_and_checks": ["Each cluster is a free molecule, whose name gives the bond that breaks after a dash, or as atoms 1 and 2 of its SMILES, and one step's rate isn't a film's etch rate. The functionals' values are def2-TZVPD single points by PySCF 2.15.1, in SMD water unless another continuum is named, on B3LYP-D4's structures, which a learned potential proposed, and with B3LYP-D4's vibrations. Any CCSD(T) is Psi4 1.11's DLPNO, with MP2's correction to the basis limit and ωB97M-V's solvation. The separate reactants are the cluster alone, and the etchant with its waters, each at 1 mol/L but for water, which is pure. Every method's barrier is along the path whose top is the lowest found by ωB97M-V, though it may start from a minimum beside that path, and every method's highest free energy is on that same path, which needn't be the lowest by the other methods. These calculations missed their check against measurements. ωB97M-V's barriers are 13 kJ/mol (17%) off on average for molecules in water, and order 49 of 53 clearly different pairs rightly, but its differences are about as far off as the measured ones are large. Against films' etch rates it's 27 kJ/mol (30%) off for Si, Ge and their compounds, and 44 (54%) too low for metals' oxides. It orders only 24 of 35 clear pairs of films rightly, and wrongly makes nitride faster than silica in dilute HF, and Ge slower than Si in H₂O₂.", "The etchant's parts start together, and the cost of bringing them together from a dilute bath is left out."], "members": [{"member": "Si(OH)₃–SiH₃", "ωB97M-V": 73.9, "PBE0-D3(BJ)": 81.7, "r²SCAN-D4": 71.6, "LC-ωPBE-D3(BJ)": 99.4, "ωB97M-V in C-PCM": 83.0}, {"member": "SiF₃–SiH₃", "ωB97M-V": 48.8, "PBE0-D3(BJ)": 59.6, "r²SCAN-D4": 40.4, "LC-ωPBE-D3(BJ)": 69.2, "CCSD(T)": 62.5, "ωB97M-V in C-PCM": 63.0}], "agreement": {"margin": 4.0, "all methods": {"on_each_member's_sign": {"agree": 2, "disagree": 0}, "on_each_pair's_order": {"agree": 1, "disagree": 0}}, "PBE0-D3(BJ) against ωB97M-V": {"on_each_member's_sign": {"agree": 2, "disagree": 0}, "on_each_pair's_order": {"agree": 1, "disagree": 0}, "mean_difference": 9.3, "mean_absolute_difference_as_percent_of_the_mean_size": 15.2, "mean_absolute_difference_in_changes_between_members_as_percent_of_their_mean_size": 12.0}, "r²SCAN-D4 against ωB97M-V": {"on_each_member's_sign": {"agree": 2, "disagree": 0}, "on_each_pair's_order": {"agree": 1, "disagree": 0}, "mean_difference": -5.35, "mean_absolute_difference_as_percent_of_the_mean_size": 8.7, "mean_absolute_difference_in_changes_between_members_as_percent_of_their_mean_size": 24.3}, "LC-ωPBE-D3(BJ) against ωB97M-V": {"on_each_member's_sign": {"agree": 2, "disagree": 0}, "on_each_pair's_order": {"agree": 1, "disagree": 0}, "mean_difference": 23.0, "mean_absolute_difference_as_percent_of_the_mean_size": 37.4, "mean_absolute_difference_in_changes_between_members_as_percent_of_their_mean_size": 20.3}, "ωB97M-V in C-PCM against ωB97M-V": {"on_each_member's_sign": {"agree": 2, "disagree": 0}, "on_each_pair's_order": {"agree": 1, "disagree": 0}, "mean_difference": 11.6, "mean_absolute_difference_as_percent_of_the_mean_size": 19.0, "mean_absolute_difference_in_changes_between_members_as_percent_of_their_mean_size": 20.3}}}]}